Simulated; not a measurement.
{"formula": "Nb8Ir", "space_group": "I4/mmm", "property": "orbital make-up of the electronic states", "method": {"name": "r²SCAN, with Löwdin's projections of the states", "program": "our DFT code", "known_error": "In our tests on 61 crystals, our DFT code and VASP agreed within 0.05 eV on a centre and 1 point on a share nine times in ten, but another choice of orbitals often changes a share by 10 to 60% of itself, and typically moves a centre by 0.1 eV, or by 0.3 for an early metal's d and 0.7 for a metal's p."}, "notes": ["Our DFT code projects the states on free atoms' orbitals, made orthogonal by Löwdin's method, and our own script averages over energy, so counts and shares are approximate.", "A shell's centre is the mean energy of the middle 80% of its filled states, over all its element's atoms, and its marks are the means around their 10% and 90% points. Its count includes its share of the bonds, so a formally empty shell has one too.", "Energies are from the Fermi level, and states are counted down to −12 eV, or −17 for Nb 4d. A shell may have gaps between its marks, so its centre is a mean and needn't be a level. Weight in a distant band can pull a mark far out, and the centre too.", "Densities of states are of both spins, and are converged to about 5%, except beside narrow peaks and in dips. Those at the Fermi level are averaged over about 0.1 eV, so beside a steep edge they take in its tail.", "The rest of the states lies in shells that aren't named, such as most elements' outer s, or in no orbital, as between the atoms. Most metals' empty p shells aren't projected on, so their neighbours' counts and shares take in part of that weight.", "These states are calculated without spin–orbit coupling, which would split Ir 5d."], "values": {"filled_shells": {"Nb 4d": {"electrons_per_atom": 4.2, "centre_eV": -1.84, "lower_mark_eV": -3.8, "upper_mark_eV": -0.4}, "Ir 5d": {"electrons_per_atom": 7.8, "centre_eV": -3.51, "lower_mark_eV": -4.5, "upper_mark_eV": -1.3}}, "states_at_the_fermi_level_per_eV_per_atom": 0.78, "mean_states_per_eV_per_atom_in_ranges_from_the_fermi_level": {"−1.5 to 0 eV": 1.31, "−0.3 to 0 eV": 0.97, "0 to 0.3 eV": 0.63, "0 to 1.5 eV": 0.71}, "shares_at_the_fermi_level_percent": {"Nb 4d": 80, "Ir 5d": 4, "the rest": 16}, "states_at_the_fermi_level_per_eV_per_atom_of_its_element": {"Nb 4d": 0.7, "Ir 5d": 0.31}}, "structure": {"cell": {"a": 9.764, "c": 3.299}, "sites": [["Nb", "8h", 0.3361, 0.3361, 0], ["Nb", "8i", 0.3302, 0, 0], ["Ir", "2a", 0, 0, 0]], "relaxed_in": "r²SCAN", "starting_structure": "a guess, made by putting other elements into a known structure and scaling its cell"}, "ground_state": {"method": "r²SCAN", "program": "our DFT code", "energy_above_hull_meV_per_atom": 15, "magnetic_order": "none"}, "notes_on_the_results": {"notes": ["Within 1.5 eV of the Fermi level the density of states, per eV and atom and averaged over about 0.1 eV, is highest (1.67) at −1.45 eV. It stays above half of that from −2.33 to −0.03 eV, which reaches beyond those 1.5 eV. Within 1.5 eV of the Fermi level it is lowest (0.55) at +0.35 eV."]}, "run_times": {"this_property": ["Our DFT code, r²SCAN single point with density of states (9 atoms, 11×11×11 k-mesh, 21×21×21 k-mesh for the density of states): 40 s on 16 vCPUs (AMD EPYC)."]}}